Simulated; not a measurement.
{"reaction": "YCl3 + (CH3)2NNH2 → Y(CH3N(CH3)NH)Cl2 + HCl", "what": "Protolysis in the gas: the CH3N(CH3)NH of (CH3)2NNH2 takes the place of Cl on Y, and that leaves with its H.", "about": "One reaction of two uncharged molecules in the gas. The first is a precursor for atomic layer or chemical vapour deposition, a fragment of one or the product of its earlier exchanges, and the other a co-reactant, etchant, by-product or radical that it may meet. Such reactions run where doses overlap, and are only analogues of those on a surface. The reaction was listed by rule, so the same pair may react faster in another way, and its molecules may never have been made. Each is taken as a monomer, though some, such as BH3 and many of Al's, dimerise. Formulas show which atoms are joined, and no multiple bonds.", "method": {"program": "PySCF 2.15.1, in Gaussian basis sets with density fitting. Elements beyond Kr have scalar-relativistic core potentials, and lighter ones no relativity.", "search": "The learned potential OrbMol-v2 searched each molecule's shapes, conformers and spins. It sought the path from random guesses with the bonds half made, and by drawing the free molecules together, and followed each saddle down on both sides. Isomers of one complex are taken to interconvert freely.", "structures": "The lowest few forms of each molecule and the lowest path's saddles were relaxed in ωB97X-D3(BJ), in def2-TZVP with def2-SVP on C and H. So were that path's intermediates, and the reactants' complex and the deepest one where the potential binds them by over 34 kJ/mol, in one whole spin. That functional also gave the harmonic vibrations (by finite differences), the dipoles, the Mayer bond orders and the Hirshfeld charges, whose free atoms are spherical, spin-restricted Hartree–Fock ones.", "energies": "Single points on those structures in def2-TZVPD, with no counterpoise correction. ωB97M-V is the main method, and each molecule has the spin that is lowest in it. Open shells are unrestricted, and so is a singlet saddle, pair's complex or molecule with a partly filled d shell, where ωB97X-D3(BJ) finds that lower. Those states were tested for stability only in that functional, from which the others start. The d⁰ molecules of Cr, Ru and Os were tested too, unless a doubt says otherwise, but are taken as open shells only where all four functionals prefer that by 8 kJ/mol or more, since exact exchange favours it. Other singlet molecules are restricted and untested. r²SCAN has no exact exchange, and usually puts barriers too low. Spin–orbit coupling is left out, but for the levels of free O, OH and halogen atoms, which are from separate first-order PBE0 runs in our DFT code.", "CCSD(T)": "On restricted Hartree–Fock orbitals with a frozen core, in def2-TZVPP, plus MP2's change on going to def2-QZVPP. It isn't extrapolated to a complete basis. Transition metals' outer s and p shells, and the d shells of Ga to Br and In to I, are correlated in these valence bases with no counterpoise correction, which overbinds their saddles and complexes (by up to 26 kJ/mol, or 39%, in a few tests in MP2).", "thermal_terms": "Ideal gases at 1 bar, of rigid rotors with unscaled harmonic vibrations, each in one conformer. The entropy of modes under about 100 cm⁻¹ is damped by Grimme's formula. All the methods share these terms.", "rates": "Transition-state theory from the free reactants over each saddle, with Eckart's tunnelling. That is in series with their meeting, as hard spheres 5 Å across, and with the products' parting, by detailed balance with such a meeting (or for a single product, with its falling apart at kT/h). They're forward rates, in the limit of high pressure, with any complex in a steady state. An error of 10 kJ/mol changes one eightfold at 300 °C. The shared entropies' error can be tenfold too, and isn't in the spread."}, "known_errors": ["Against measurements on small molecules, ωB97M-V missed three of our five marks. Its reaction enthalpies are off by 7 kJ/mol on average (8%) in 27 cases with no transition metal, which passed, and by 20 (24%) in 14 with one, which missed. Its 16 rates of abstraction are off threefold on average, which passed. Its 12 other rates are off twentyfold, and their changes between like cases by 106%, which missed. The worst are its only two of transition metals: Ti(NMe2)4 with NH3 is ten million times too slow, for no known reason, and Fe(CO)4 with H2, which changes spin, 20,000 times too fast. Its 20 activation energies are off by 7 kJ/mol (42%), which missed. In that order CCSD(T), which lacks that Ti case, is off by 6%, 16%, elevenfold, eightfold and 21%. Four more cases have no calculated rate. Nearly all the rates are of silanes and germanes, and none is of Mo, W, Ru, Rh or Ir, nor of an exchange between centres, a silylation, an addition to an oxo or a transfer of O.", "In 47 random cases with a rate, most of them small, a separate search from other random starts gave one over ten times higher in 1 (2%), by 300,000 times, and over ten times lower in 2.", "DFT refines only the potential's lowest saddle for a stage, unless that fails. "], "molecules": {"YCl3": {"spin": "singlet", "reacting_bonds": ["Y–Cl 2.43 Å, order 1.02"], "charges_e": ["Y +0.87"], "dipole_D": 0.06, "symmetry_number": 6}, "(CH3)2NNH2": {"spin": "singlet", "reacting_bonds": ["H–N 1.01 Å, order 0.99"], "dipole_D": 1.7, "symmetry_number": 1}, "Y(CH3N(CH3)NH)Cl2": {"spin": "singlet", "reacting_bonds": ["Y–N 2.12 Å, order 0.77; summed over that group's 2 donor atoms, 1.16"], "charges_e": ["Y +0.77"], "dipole_D": 5.27, "symmetry_number": 1}, "HCl": {"spin": "singlet", "reacting_bonds": ["H–Cl 1.28 Å, order 0.99"], "dipole_D": 1.26, "symmetry_number": 1}}, "reaction_enthalpy_at_298_K_kJ_mol": {"ωB97M-V": 38.5, "PW6B95-D3(BJ)": 39.6, "PBE0-D3(BJ)": 40.6, "r²SCAN-D4": 40.8, "CCSD(T)": 28.2, "range": "12.6 kJ/mol, 34% of their mean size", "signs": "agree"}, "of_which_zero_point_kJ_mol": -14.1, "reaction_entropy_at_298_K_J_mol_K": -24.3, "ωB97M-V_reaction_free_energy_at_1_bar_kJ_mol": {"100 °C": 47.9, "200 °C": 50.6, "300 °C": 53.0, "400 °C": 55.3}, "paths": [{"whole_spin": "singlet", "tries": 64, "path": "The lowest found. A lower one may exist.", "stages": [{"no_barrier": "On the potential the free products can fall together into the reactants' complex with no barrier. ωB97X-D3(BJ) single points at 21 places on that approach, from +2 to -252 kJ/mol over those molecules in their lowest spins, show none over 4 kJ/mol, though one between two of them wouldn't show, and that functional and basis tend to bind more than ωB97M-V does."}], "lowest_complexes_found": [{"what": "the reactants' complex", "enthalpy_over_the_free_reactants_at_298_K_kJ_mol": {"ωB97M-V": -175.7, "PW6B95-D3(BJ)": -171.3, "PBE0-D3(BJ)": -172.7, "r²SCAN-D4": -173.7, "range": "4.4 kJ/mol, 3% of their mean size", "signs": "agree"}, "entropy_at_298_K_J_mol_K": -165.4, "parting": ["Y–Cl 2.49 Å, order 0.88", "H–N 1.02 Å, order 0.95"], "forming": ["Y–N 2.38 Å, order 0.31; summed over that group's 2 donor atoms, 0.54", "H–Cl 2.76 Å, order 0.03"], "charge_on_the_first_reactants_atoms_e": -0.44}]}], "rates": {"no_saddle": "The methods enter only by the reaction's free energy, so their agreement says nothing of the rate's error.", "°C": [100, 200, 300, 400], "log10_rate_constant_cm3_per_molecule_and_s": {"ωB97M-V": [-16.1, -14.9, -14.1, -13.6], "PW6B95-D3(BJ)": [-16.3, -15.1, -14.2, -13.7], "PBE0-D3(BJ)": [-16.4, -15.2, -14.3, -13.7], "r²SCAN-D4": [-16.4, -15.2, -14.3, -13.7], "CCSD(T)": [-14.7, -13.8, -13.2, -12.8], "range": [1.7, 1.4, 1.1, 0.9]}, "ωB97M-V_log10_chance_per_collision": [-6.6, -5.5, -4.7, -4.2], "ωB97M-V_limited_at_300_°C_by": "the products' parting, so this is only a ceiling, and the need to line up can make the real rate far lower"}, "doubts": ["Some of these results are doubtful; see the notes after them."], "notes_on_the_results": {"doubts": ["At 100 °C and 1 bar a complex's free energy in ωB97M-V is 113 kJ/mol under both the free reactants' and the products'. So once collisions have cooled it the pair can be held there, and the products may come far more slowly than this rate, which counts only free reactants."]}, "run_times": ["search over shapes, conformers and spins, with the learned potential OrbMol-v2, 4 runs (2 to 14 atoms): 10 to 33 s each on 4 vCPUs (AMD EPYC, Intel Xeon).", "ωB97X-D3(BJ) relaxations and vibrations, and single points in four functionals, in PySCF, 2 runs (4 to 14 atoms): 78 to 655 s each on 8 vCPUs (AMD EPYC, Intel Xeon).", "ωB97X-D3(BJ) relaxations and vibrations, and single points in four functionals, in PySCF, 2 runs (2 to 12 atoms): 8 to 291 s each on 4 vCPUs (AMD EPYC).", "search for a reaction's path, with the learned potential OrbMol-v2 (16 atoms): 433 s on 16 vCPUs (AMD EPYC).", "ωB97X-D3(BJ) single points along a path, in PySCF (16 atoms): 299 s on 8 vCPUs (AMD EPYC).", "ωB97X-D3(BJ) relaxation of a complex, its vibrations, and single points in four functionals, in PySCF (16 atoms): 1,253 s on 8 vCPUs (AMD EPYC).", "CCSD(T) in a triple-zeta basis, and MP2 in that and a quadruple-zeta one, in PySCF, 2 runs (4 to 12 atoms): 117 to 357 s each on 8 vCPUs (AMD EPYC).", "CCSD(T) in a triple-zeta basis, and MP2 in that and a quadruple-zeta one, in PySCF (14 atoms): 2,826 s on 16 vCPUs (AMD EPYC).", "CCSD(T) in a triple-zeta basis, and MP2 in that and a quadruple-zeta one, in PySCF (2 atoms): 4 s on 4 vCPUs (AMD EPYC)."]}